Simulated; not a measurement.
{"formula": "La5InSn2", "space_group": "I4/mcm", "property": "phonon-limited electrical resistivity", "method": {"name": "An attempt at harmonic phonons and their coupling to the electrons by linear response in r²SCAN, without spin–orbit coupling", "program": "dft", "known_error": "In our tests, several metals that have been made had an imaginary phonon in PBEsol, and of the 48 that didn't, three had one in r²SCAN."}, "notes": ["The run wasn't on the structure given, but on the one to which it relaxes again in r²SCAN without moments.", "The remaining notes are on the crystal's structure and ground state.", "r²SCAN can give a metal moments that are too large, or that the real one lacks, and can choose the wrong order."], "caution": "The crystal's structure or ground state is in some doubt; see the notes after the results.", "values": {"resistivity_300K_microohm_cm": null}, "structure": {"cell": {"a": 12.853, "c": 6.41}, "sites": [["La", "4b", 0, 0.5, 0.25], ["La", "16k", 0.0864, 0.2191, 0], ["In", "4a", 0, 0, 0.25], ["Sn", "8h", 0.1598, 0.6598, 0]], "relaxed_in": "r²SCAN", "starting_structure": "a guess, made by putting other elements into another crystal's structure, and relaxing or resizing it with learned potentials"}, "ground_state": {"method": "r²SCAN", "program": "dft", "energy_above_hull_meV_per_atom": 0, "magnetic_order": "ferromagnetic", "kind_of_order_is_decided_in_this_method": false}, "notes_on_the_results": {"notes": ["No value is given. The ground state has moments, which a run in PBEsol didn't keep, and this calculation is of the crystal without them.", "In r²SCAN it has an imaginary harmonic phonon, of 5.4i meV at Γ. The crystal may distort, or be held by its atoms' own motion, or the functional may be wrong. In that phonon, La has 87% of the atoms' mean square displacement and Sn 13%. That displacement is 73% along c and 27% in the plane of a and b. Of the mean square motion between La and its nearest neighbours (La, Sn and In), 55% is along the bonds and the rest across them.", "The remaining notes are on the crystal's structure and ground state.", "Learned potentials relaxed some other structures of this formula and put them higher, and DFT didn't calculate them, so one may still be lower.", "The magnetic order is undecided, since the lowest states are too close to rank with confidence."]}, "run_times": {"this_property": ["r²SCAN single point, 2 runs (16 atoms): 15 s (24 k-points) and 57 s (160 k-points) on 4 vCPUs (Intel Xeon).", "r²SCAN relaxation (16 atoms, 81 k-points, 5 steps): 20 s on 16 vCPUs (Intel Xeon).", "r²SCAN DFPT electron–phonon coupling with its ground state, Boltzmann resistivity and Eliashberg equations, stopped early after an imaginary phonon (16 atoms, 81 k-points, 3-point q-mesh): 5.1 min on 60 vCPUs (Intel Xeon).", "Together these used 5.3 vCPU-hours."]}}